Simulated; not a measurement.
{"material": "I4₁/a ZrGeO₄(001) on P4₂/mnm MgSb₂O₆(100)", "family": "junctions of semiconductors and insulators", "design": {"substrate": "MgSb2O6", "film": "ZrGeO4", "fit": 1}, "method": "One abrupt interface between two stoichiometric slabs in vacuum, at 0 K, with the film strained to the substrate. Indices are on the axes of each space group's standard setting. Each crystal was relaxed beforehand in r²SCAN+rVV10 in VASP. The learned potential PET-MAD ranked its faces and endings, and with D3 chose the arrangement, and but for magnetic metals and some other magnets set the film's thinning and inner displacements and each slab's far face, which DFT holds as they are. r²SCAN+rVV10 in our DFT code (PAW, 480 eV, dipole correction) relaxed up to 6 Å on each side of the interface, and the same atoms of each slab alone, for up to three pairs of endings. The values are those of the pair with the highest work of separation less the cost of its two cuts, which is the potential's less what the bare slabs gain in DFT. Band edges are those of the unstrained bulk crystals in HSE06, plus any spin–orbit shift from r²SCAN in VASP, lined up by the atoms' potentials in each slab's middle, and followed to the interface along any field there.", "check_against_measurements": {"summary": "The valence offsets were compared with published measurements on 103 pairs, whatever face was measured, and the conduction offsets on 40, many of them derived from measured gaps. They were 0.91 and 0.93 eV off (root mean square). Half of the valence offsets were within 0.38 eV, but 19 missed by over 1 eV, and the worst by 3.9 eV. Sorted afterwards, those with a face that is said to be made neutral by a partly filled plane, or with a warning of a field, did no better than predicting no change, and those with a gap of over 6 eV were about 1.2 eV off. The work and the dipole are unchecked. About a fifth of the library was added after this comparison: most of its magnets, ordered alloys and semimetals, every crystal of over 24 atoms, and those with Pr, Nd or a noble gas.", "properties": {"valence offset": {"bar": "missed, with a mean error in a change of 0.92 eV, against a bar of 0.35 and 1.76 for predicting no change", "least_change_taken_as_resolved": "0.95 eV"}, "conduction offset": {"bar": "missed, with a mean error in a change of 0.70 eV, against a bar of 0.35 and 1.42 for predicting no change", "least_change_taken_as_resolved": "0.95 eV"}}}, "known_limit": "Our DFT code often warns that a k-mesh, which is shifted off Γ, lacks the crystal's symmetry. For 107 bulk crystals with that warning, the HSE06 gaps were within 0.1 eV of VASP's. Its effect on the slabs is untested.", "warnings": ["Nothing tests how far the two crystals would react in time, or whether this interface could be grown. Other faces, endings or oxygen contents can give very different values."], "substrate": {"formula": "MgSb2O6", "space_group": "P4_2/mnm", "lattice_lengths_A": [4.65, 4.65, 9.254], "face": "(100)", "cells_in_the_ending": 1, "outer_planes_before_relaxing": "O₃, MgSb₂ at 0.9 Å, O₃ at 1.8 Å, O₃ at 2.3 Å", "on_the_relaxed_bare_face": "each element's outermost atom lies at a depth of 0.0 Å for O, 1.0 Å for Mg and 1.1 Å for Sb", "hse06_gap_eV": 3.27, "r2scan_rvv10_gap_without_spin_orbit_coupling_eV": 2.16, "spin_orbit_coupling_included": true, "bare_ionisation_energy_eV": 9.53, "bare_electron_affinity_eV": 6.26}, "film": {"formula": "ZrGeO4", "space_group": "I4_1/a", "lattice_lengths_A": [4.869, 4.869, 10.553], "face": "(001)", "cells_in_the_ending": 1, "outer_planes_before_relaxing": "O₂, ZrGe at 0.9 Å, O₂ at 1.7 Å, O₂ at 2.6 Å", "on_the_relaxed_bare_face": "each element's outermost atom lies at a depth of 0.0 Å for O, 0.8 Å for Ge and 1.0 Å for Zr", "note": "The lattice lengths are the unstrained crystal's, and the bare levels the strained film's.", "hse06_gap_eV": 5.82, "r2scan_rvv10_gap_without_spin_orbit_coupling_eV": 4.63, "spin_orbit_coupling_included": true, "bare_ionisation_energy_eV": 8.92, "bare_electron_affinity_eV": 3.09}, "fit": "2 cells of ZrGeO₄(001) on 1 of MgSb₂O₆(100), with [100] along [010], in 43.0 Å² and 156 atoms; the film is strained by −4.5% and −5.0% in the plane and +4.7% along its normal", "values": {"valence_offset_eV": 0.28, "conduction_offset_eV": 2.83, "work_of_separation_J_per_m2": 0.53, "shortest_distance_across_A": 2.15, "interface_dipole_eV": -0.34, "alignment": "staggered (type II), with the lower conduction edge in MgSb₂O₆ and the higher valence edge in ZrGeO₄"}, "standard_errors": {}, "definitions": {"valence_offset_eV": "The film's valence edge less the substrate's.", "conduction_offset_eV": "The film's conduction edge less the substrate's.", "work_of_separation_J_per_m2": "The energy to part the interface into two relaxed slabs, with the film still strained.", "shortest_distance_across_A": "The shortest distance between an atom of the substrate and one of the film.", "interface_dipole_eV": "How far joining raises the film's levels against the substrate's, from where a common vacuum level puts them."}, "search": ["the learned potential PET-MAD, with D3's dispersion, relaxed 32 placings, and has a work of separation of 0.49 J/m² for this one", "MgSb₂O₆ ends, before relaxing and in one cell of its face, in O₃, MgSb₂ at 0.9 Å, O₃ at 1.8 Å, O₃ at 2.3 Å", "ZrGeO₄ ends, before relaxing and in one cell of its face, in O₂, ZrGe at 0.9 Å, O₂ at 1.7 Å, O₂ at 2.6 Å"], "other_endings": [], "bonding": "shortest distance across 2.15 Å (O–Mg, the film's atom first); contacts within 1.17 times their covalent radii and 0.7 Å of both atoms' shortest: O–Mg 2.3 per nm² at 2.15 Å, Zr–O 4.6 per nm² at 2.16–2.25 Å, O–Sb 2.3 per nm² at 2.20 Å", "structure": {"cell_A": [[4.65, 0.0, 0.0], [0.0, 9.254, 0.0], [0.0, 0.0, 51.84]], "symbols": "O O O Mg Sb Sb O O O O O O Mg Sb Sb O O O O O O Mg Sb Sb O O O O O O Mg Sb Sb O O O O O O Mg Sb Sb O O O O O O Mg Sb Sb O O O O O O Mg Sb Sb O O O O O O Mg Sb Sb O O O O O Zr Ge O O O O Zr Ge O O O O Zr Ge O O O O Zr Ge O O O O Zr Ge O O O O Zr Ge O O O O Zr Ge O O O O Zr Ge O O O O Zr Ge O O O O Zr Ge O O O O Zr Ge O O O O Zr Ge O O O O Zr Ge O O O O Zr Ge O O", "substrate_atoms": 72, "positions_from_the_learned_potential_A": [[2.92, 6.29, 6.81], [2.92, 2.96, 6.81], [3.15, 9.25, 6.94], [2.37, 4.63, 7.79], [2.41, 1.56, 7.92], [2.41, 7.7, 7.92], [1.31, 9.25, 8.65], [1.27, 3.02, 8.76], [1.27, 6.24, 8.76], [3.68, 7.7, 9.4], [3.68, 1.56, 9.4], [3.7, 4.63, 9.36], [0.02, 0.0, 10.28], [4.64, 6.17, 10.25], [4.64, 3.08, 10.25], [0.89, 4.63, 11.13], [0.94, 1.59, 11.16], [0.94, 7.67, 11.16], [3.26, 6.21, 11.68], [3.26, 3.04, 11.68], [3.22, 0.0, 11.71], [2.33, 4.63, 12.59], [2.33, 1.55, 12.59], [2.33, 7.7, 12.59], [1.44, 0.0, 13.48], [1.4, 3.04, 13.51], [1.4, 6.21, 13.51], [3.73, 7.67, 14.0], [3.73, 1.59, 14.0], [3.76, 4.63, 14.03], [0.0, 0.0, 14.92], [0.0, 6.18, 14.92], [0.0, 3.08, 14.92], [0.89, 4.63, 15.81], [0.92, 1.59, 15.84], [0.92, 7.67, 15.84], [3.25, 6.21, 16.32], [3.25, 3.04, 16.32], [3.21, 0.0, 16.35], [2.33, 4.63, 17.24], [2.33, 1.55, 17.24], [2.33, 7.7, 17.24], [1.44, 0.0, 18.13], [1.4, 3.04, 18.16], [1.4, 6.21, 18.16], [3.73, 7.67, 18.65], [3.73, 1.59, 18.65], [3.76, 4.63, 18.68], [0.0, 0.0, 19.57], [0.0, 6.18, 19.57], [0.0, 3.08, 19.57], [0.9, 4.63, 20.42], [0.97, 1.56, 20.44], [0.95, 7.68, 20.46], [3.28, 6.24, 21.05], [3.31, 3.03, 21.02], [3.25, 9.21, 21.09], [2.3, 4.66, 21.85], [2.33, 1.51, 21.88], [2.26, 7.7, 21.97], [1.37, 0.02, 22.84], [1.33, 3.05, 22.57], [1.23, 6.23, 22.74], [3.5, 7.64, 23.56], [3.6, 1.61, 23.43], [3.53, 4.59, 23.47], [0.13, 0.08, 24.63], [4.57, 6.14, 24.27], [0.1, 3.1, 24.02], [0.99, 4.63, 24.81], [0.97, 1.86, 25.13], [0.76, 7.48, 25.32], [4.4, 8.26, 45.03], [1.77, 1.27, 45.03], [3.08, 0.14, 43.99], [0.76, 2.45, 44.22], [4.24, 1.61, 43.21], [1.93, 7.92, 43.21], [2.02, 0.95, 42.18], [4.15, 8.58, 42.17], [3.08, 7.08, 41.29], [0.76, 0.14, 41.3], [1.58, 8.16, 40.39], [4.59, 1.37, 40.39], [2.26, 1.36, 39.45], [3.91, 8.17, 39.45], [0.76, 2.45, 38.53], [3.09, 0.14, 38.53], [1.85, 8.59, 37.62], [4.32, 0.95, 37.62], [4.33, 7.89, 36.68], [1.85, 1.65, 36.68], [0.76, 0.14, 35.77], [3.09, 2.45, 35.77], [3.91, 1.23, 34.86], [2.26, 8.31, 34.86], [4.58, 8.31, 33.92], [1.58, 1.23, 33.92], [3.09, 0.14, 33.01], [0.76, 2.45, 33.01], [4.17, 1.65, 32.1], [2.0, 7.89, 32.1], [1.99, 0.96, 31.2], [4.14, 8.58, 31.16], [3.07, 7.05, 30.26], [0.78, 0.12, 30.29], [1.5, 8.06, 29.41], [4.6, 1.29, 29.3], [2.3, 1.41, 28.58], [3.77, 8.06, 28.34], [0.78, 2.15, 27.37], [2.96, 0.14, 27.6], [1.41, 9.0, 26.96], [3.88, 0.91, 26.39], [4.4, 3.63, 45.03], [1.77, 5.9, 45.03], [3.08, 4.76, 43.99], [0.76, 7.08, 44.22], [4.24, 6.24, 43.21], [1.93, 3.29, 43.21], [2.02, 5.58, 42.18], [4.15, 3.95, 42.17], [3.08, 2.45, 41.29], [0.76, 4.77, 41.3], [1.58, 3.53, 40.39], [4.59, 6.0, 40.39], [2.26, 5.99, 39.45], [3.91, 3.54, 39.45], [0.76, 7.08, 38.53], [3.09, 4.77, 38.53], [1.85, 3.96, 37.62], [4.32, 5.58, 37.62], [4.33, 3.26, 36.68], [1.85, 6.27, 36.68], [0.76, 4.77, 35.77], [3.09, 7.08, 35.77], [3.91, 5.85, 34.86], [2.26, 3.68, 34.86], [4.58, 3.68, 33.92], [1.58, 5.85, 33.92], [3.09, 4.77, 33.01], [0.76, 7.08, 33.01], [4.17, 6.27, 32.1], [2.0, 3.26, 32.1], [1.95, 5.6, 31.13], [4.2, 3.97, 31.11], [3.11, 2.44, 30.27], [0.77, 4.76, 30.15], [1.71, 3.56, 29.35], [4.48, 5.94, 29.26], [2.1, 5.91, 28.23], [4.15, 3.55, 28.2], [0.68, 7.12, 27.44], [3.03, 4.65, 27.42], [2.06, 3.48, 26.64], [3.9, 5.82, 26.35]], "relaxed_positions_A": [[2.92, 6.29, 6.81], [2.92, 2.96, 6.81], [3.15, 9.25, 6.94], [2.37, 4.63, 7.79], [2.41, 1.56, 7.92], [2.41, 7.7, 7.92], [1.31, 9.25, 8.65], [1.27, 3.02, 8.76], [1.27, 6.24, 8.76], [3.68, 7.7, 9.4], [3.68, 1.56, 9.4], [3.7, 4.63, 9.36], [0.02, 0.0, 10.28], [4.64, 6.17, 10.25], [4.64, 3.08, 10.25], [0.89, 4.63, 11.13], [0.94, 1.59, 11.16], [0.94, 7.67, 11.16], [3.26, 6.21, 11.68], [3.26, 3.04, 11.68], [3.22, 0.0, 11.71], [2.33, 4.63, 12.59], [2.33, 1.55, 12.59], [2.33, 7.7, 12.59], [1.44, 0.0, 13.48], [1.4, 3.04, 13.51], [1.4, 6.21, 13.51], [3.73, 7.67, 14.0], [3.73, 1.59, 14.0], [3.76, 4.63, 14.03], [0.0, 0.0, 14.92], [0.0, 6.18, 14.92], [0.0, 3.08, 14.92], [0.89, 4.63, 15.81], [0.92, 1.59, 15.84], [0.92, 7.67, 15.84], [3.25, 6.21, 16.32], [3.25, 3.04, 16.32], [3.21, 0.0, 16.35], [2.33, 4.63, 17.24], [2.33, 1.55, 17.24], [2.33, 7.7, 17.24], [1.44, 0.0, 18.13], [1.4, 3.04, 18.16], [1.4, 6.21, 18.16], [3.73, 7.67, 18.65], [3.73, 1.59, 18.65], [3.76, 4.63, 18.68], [0.0, 0.0, 19.57], [0.0, 6.18, 19.57], [0.0, 3.08, 19.57], [0.9, 4.63, 20.42], [0.97, 1.56, 20.43], [0.95, 7.67, 20.46], [3.28, 6.24, 21.04], [3.31, 3.02, 21.01], [3.24, 9.21, 21.08], [2.3, 4.66, 21.85], [2.33, 1.51, 21.88], [2.27, 7.7, 21.96], [1.37, 0.02, 22.83], [1.32, 3.04, 22.56], [1.23, 6.24, 22.74], [3.51, 7.63, 23.54], [3.61, 1.62, 23.41], [3.53, 4.6, 23.47], [0.12, 0.08, 24.62], [4.58, 6.13, 24.26], [0.1, 3.11, 24.01], [1.01, 4.63, 24.79], [0.96, 1.86, 25.12], [0.76, 7.49, 25.31], [4.4, 8.25, 45.05], [1.77, 1.27, 45.05], [3.09, 0.13, 44.0], [0.76, 2.45, 44.24], [4.24, 1.61, 43.23], [1.93, 7.92, 43.23], [2.02, 0.95, 42.19], [4.15, 8.57, 42.19], [3.08, 7.08, 41.31], [0.76, 0.14, 41.32], [1.58, 8.16, 40.41], [4.59, 1.37, 40.41], [2.26, 1.36, 39.47], [3.91, 8.16, 39.47], [0.76, 2.45, 38.55], [3.09, 0.14, 38.55], [1.85, 8.58, 37.64], [4.33, 0.95, 37.64], [4.33, 7.88, 36.7], [1.85, 1.64, 36.7], [0.76, 0.14, 35.79], [3.09, 2.45, 35.79], [3.91, 1.22, 34.88], [2.26, 8.3, 34.87], [4.59, 8.3, 33.94], [1.58, 1.22, 33.94], [3.09, 0.14, 33.03], [0.76, 2.45, 33.03], [4.17, 1.64, 32.12], [2.0, 7.89, 32.12], [1.98, 0.96, 31.22], [4.14, 8.58, 31.16], [3.08, 7.05, 30.27], [0.77, 0.12, 30.29], [1.51, 8.07, 29.41], [4.59, 1.29, 29.3], [2.3, 1.41, 28.59], [3.78, 8.06, 28.35], [0.78, 2.14, 27.35], [2.97, 0.14, 27.62], [1.42, 9.0, 26.95], [3.88, 0.9, 26.39], [4.4, 3.63, 45.05], [1.77, 5.9, 45.05], [3.09, 4.76, 44.0], [0.76, 7.08, 44.24], [4.24, 6.23, 43.23], [1.93, 3.29, 43.23], [2.02, 5.58, 42.19], [4.15, 3.95, 42.19], [3.08, 2.45, 41.31], [0.76, 4.76, 41.32], [1.58, 3.53, 40.41], [4.59, 6.0, 40.41], [2.26, 5.99, 39.47], [3.91, 3.54, 39.47], [0.76, 7.08, 38.55], [3.09, 4.76, 38.55], [1.85, 3.96, 37.64], [4.33, 5.57, 37.64], [4.33, 3.26, 36.7], [1.85, 6.27, 36.7], [0.76, 4.77, 35.79], [3.09, 7.08, 35.79], [3.91, 5.85, 34.88], [2.26, 3.68, 34.87], [4.59, 3.68, 33.94], [1.58, 5.85, 33.94], [3.09, 4.76, 33.03], [0.76, 7.08, 33.03], [4.17, 6.27, 32.12], [2.0, 3.26, 32.12], [1.95, 5.6, 31.14], [4.21, 3.96, 31.12], [3.11, 2.43, 30.28], [0.77, 4.76, 30.16], [1.73, 3.57, 29.36], [4.48, 5.93, 29.26], [2.1, 5.9, 28.21], [4.17, 3.56, 28.16], [0.68, 7.12, 27.43], [3.04, 4.65, 27.4], [2.07, 3.47, 26.63], [3.9, 5.82, 26.33]], "largest_force_eV_per_A": 0.065}, "notes_on_the_results": {"warnings": ["In the slab of ZrGeO₄, the elements' potentials have shifted from the bulk's by amounts that differ by 0.49 eV, and their mean places its edges."]}, "run_times": ["structure search with the learned potential PET-MAD and D3 (156 atoms): 367 s on 16 vCPUs (AMD EPYC).", "r²SCAN+rVV10 potentials and edges of a bulk crystal in our DFT code, 2 runs (12 to 18 atoms): 6 to 7 s each on 16 vCPUs (AMD EPYC).", "HSE06 band edges of a bulk crystal in our DFT code, 2 runs (12 to 18 atoms): 8 to 14 s each on 16 vCPUs (AMD EPYC).", "r²SCAN+rVV10 relaxation of a slab in our DFT code, 3 runs (72 to 156 atoms): 63 to 279 s each on 16 vCPUs (AMD EPYC, Intel Xeon).", "r²SCAN+rVV10 single point of a slab in our DFT code, 3 runs (72 to 156 atoms): 30 to 177 s each on 16 vCPUs (AMD EPYC, Intel Xeon)."]}